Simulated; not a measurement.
{"formula": "CePtH5", "space_group": "Imm2", "property": "band gap", "method": {"name": "HSE06, without phonons or spin–orbit coupling", "program": "dft", "known_error": "We have no test on such magnets, and in our tests on 44 magnetic insulators of 3d metals HSE06 missed the measured gap by 0.7 eV on average."}, "notes": ["Whether the gap is direct is judged in the zone of the magnetic cell, which is twice as large as the crystal's primitive cell and folds its bands.", "Spin–orbit coupling, which is left out, splits a partly filled f shell, and may change this gap markedly.", "The remaining notes are on the crystal's structure and ground state.", "r²SCAN leaves the 4f electron of trivalent Ce at the Fermi level, which can make an insulator a metal. A partly filled 4f shell has several states in r²SCAN, and a calculation can end in one that is up to 0.1 eV per atom above the lowest.", "r²SCAN can choose the wrong magnetic order, or give one to a crystal that really has none."], "structure": {"cell": {"a": 4.563, "b": 6.71, "c": 4.7}, "sites": [["Ce", "2a", 0, 0, 0], ["Pt", "2b", 0, 0.5, -0.0115], ["H", "2b", 0, 0.5, 0.3669], ["H", "8e", 0.2377, 0.1665, 0.468]], "relaxed_in": "r²SCAN", "starting_structure": "a guess, made by putting other elements into another crystal's structure, and relaxing or resizing it with learned potentials"}, "values": {"band_gap_eV": 0.23, "gap_type": "direct", "least_direct_gap_eV": 0.23, "band_gap_with_spin_orbit_eV": null}, "ground_state": {"method": "r²SCAN", "program": "dft", "energy_above_hull_meV_per_atom": 0, "band_gap_eV": 0.17, "band_gap_with_spin_orbit_eV": 0.18, "magnetic_order": "antiferromagnetic"}, "notes_on_the_results": {"notes": ["HSE06 with spin–orbit coupling isn't set up here for magnets. The change that the coupling makes in r²SCAN would leave a gap of 0.24 eV, but what it does to this partly filled shell there needn't hold in HSE06."]}, "run_times": {"this_property": ["HSE06 single point with band energies, 4 runs (14 atoms, 63 k-points, bands at 5 k-points, spin-polarised): 4.3 to 7.8 min each on 16 vCPUs (Intel Xeon), summing to 23 min.", "PBEsol+U single point, 2 runs (14 atoms, 18 k-points, spin-polarised): 12 to 16 s each on 4 vCPUs (Intel Xeon).", "PBEsol+U search for the lowest filling of the orbitals (14 atoms, 18 k-points, spin-polarised, light settings): 34 s on 4 vCPUs (Intel Xeon).", "Together these used 6.3 vCPU-hours."]}}